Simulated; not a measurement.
{"property": "segregation of a dopant, solute or vacancy to a planar fault", "host": "NiAl", "host_structure": "B2", "fault": "antiphase boundary on (1 1 2), with a shift of 1/2[1 1 -1]", "guest": "Ru on a site of Al", "series": ["Guests on sites of Al at the antiphase boundary on (1 1 2), with a shift of 1/2[1 1 -1] in B2 NiAl"], "definition": "A segregation energy is that of the cell with the guest at a site, less that with it at the reference, 12.3 Å from the fault's middle. A negative one means that the fault binds the guest.", "method": "r²SCAN, with plane waves and PAW, in a fixed periodic cell of 168 sites, in which the faults lie 25 Å apart and the guest 8.1 Å from its images. The learned potential PET-MAD, which knows no charge, relaxed 15 starts, with the guest or its neighbours pushed off each site. r²SCAN relaxed every atom, from each ideal site and from a form off it, keeping each start's symmetry. The plane waves faded out smoothly about a cutoff of 480 eV, with Gaussian smearing of 0.2 eV, and energies are taken to zero width. It was relaxed on 3×3×1 k-points, and its energy is on 9×7×2. The DFT code's search for lower electronic states ran on each final structure, on the coarser mesh, and included magnetic ones. PBEsol and RPBE repeated the main sites as single points on r²SCAN's structures, at 360 and 360 eV. The structures were scaled by 0.999 for PBEsol and 1.018 for RPBE, which brings the pure host to that functional's own volume. There is no spin–orbit coupling, and no vibration or temperature. Neighbours are listed out to 3.03 Å, or to 1.22 times the nearest one's distance if that is more.", "known_errors": "These segregation energies haven't been checked against measurements. Wider or longer cells, or denser k-meshes, moved the energies of ten substitutional solutes in nonmagnetic elemental metals by 0.005 eV (5%) on average, and at most by 0.02. Larger cells weren't tried in compounds. A search with three times the starts and no symmetry changed one of 13 cases drawn at random, none of them an interstitial, by over 0.01 eV. That was Ni in TiN, by 0.06, which can leave its site in several directions. A metal's expansion is an estimate, corrected by the finer mesh's stress and a guessed stiffness, and can differ by 0.05 Å from its relaxed structure's.", "doubts": ["Some of these results are doubtful; see the notes after them."], "segregation_energy_on_the_site_nearest_the_fault's_middle_eV": {"r2SCAN": -0.971, "PBEsol": -0.874, "RPBE": -0.849}, "agreement": "The methods agree on the sign. They span 0.122, or 14% of their mean size.", "sites": [{"height_ang": -0.64, "segregation_energy_eV": {"r2SCAN": -0.971, "PBEsol": -0.874, "RPBE": -0.849}, "r2SCAN": {"without_the_guest": {"neighbours_ang": "2 Ni at 2.422, 1 Ni at 2.462, 1 Ni at 2.471, 1 Ni at 2.496, 1 Al at 2.655, 2 Al at 2.712, 2 Ni at 2.738, 1 Al at 2.740, 2 Al at 3.000", "bader_charge_e": 1.58}, "neighbours_ang": "1 Al at 2.463, 2 Al at 2.517, 1 Ni at 2.548, 2 Ni at 2.566, 1 Ni at 2.622, 1 Ni at 2.644, 1 Ni at 2.814, 1 Ni at 2.819, 1 Ni at 2.887, 2 Al at 2.889, 1 Al at 2.894", "move_off_the_site_ang": 0.24, "bader_charge_e": -1.66, "segregation_on_the_coarser_mesh_eV": -0.99}}, {"height_ang": -1.78, "segregation_energy_eV": {"r2SCAN": -0.437, "PBEsol": -0.398, "RPBE": -0.386}, "r2SCAN": {"without_the_guest": {"neighbours_ang": "1 Ni at 2.448, 3 Ni at 2.457, 2 Ni at 2.483, 1 Ni at 2.513, 1 Al at 2.655, 2 Al at 2.797, 1 Al at 2.883, 1 Ni at 2.982, 2 Al at 3.000", "bader_charge_e": 1.8}, "neighbours_ang": "1 Al at 2.433, 2 Ni at 2.538, 1 Ni at 2.569, 1 Ni at 2.595, 2 Ni at 2.640, 1 Ni at 2.664, 2 Al at 2.764, 2 Al at 2.800, 1 Ni at 2.861, 1 Al at 3.017", "move_off_the_site_ang": 0.22, "bader_charge_e": -1.25, "segregation_on_the_coarser_mesh_eV": -0.463}}, {"height_ang": -2.92, "segregation_energy_eV": {"r2SCAN": -0.366}, "r2SCAN": {"without_the_guest": {"neighbours_ang": "1 Ni at 2.468, 4 Ni at 2.478, 2 Ni at 2.495, 1 Ni at 2.602, 1 Al at 2.740, 2 Al at 2.797, 1 Al at 2.849, 2 Al at 2.888", "bader_charge_e": 1.93}, "neighbours_ang": "1 Al at 2.484, 2 Ni at 2.563, 2 Ni at 2.567, 1 Ni at 2.573, 2 Al at 2.614, 2 Ni at 2.653, 1 Al at 2.735, 1 Ni at 2.746, 1 Al at 2.901, 1 Al at 2.906", "move_off_the_site_ang": 0.06, "bader_charge_e": -1.23, "segregation_on_the_coarser_mesh_eV": -0.356}}, {"height_ang": -11.12, "segregation_energy_eV": {"r2SCAN": 0.004}, "r2SCAN": {"without_the_guest": {"neighbours_ang": "8 Ni at 2.481, 6 Al at 2.863", "bader_charge_e": 1.94}, "neighbours_ang": "4 Ni at 2.555, 3 Ni at 2.560, 1 Ni at 2.563, 2 Al at 2.782, 2 Al at 2.787, 1 Al at 2.793, 1 Al at 2.799", "move_off_the_site_ang": 0.01, "bader_charge_e": -0.86, "segregation_on_the_coarser_mesh_eV": -0.001}}, {"height_ang": -12.29, "role": "the reference", "stands_at_eV": 0.0, "r2SCAN": {"without_the_guest": {"neighbours_ang": "8 Ni at 2.481, 6 Al at 2.863", "bader_charge_e": 1.94}, "neighbours_ang": "8 Ni at 2.558, 4 Al at 2.784, 2 Al at 2.796", "move_off_the_site_ang": 0.0, "bader_charge_e": -0.86}}], "relaxation_volume_at_the_reference_from_the_cell's_pressure_r2SCAN_ang3": 1.5, "clean_fault_r2SCAN": {"energy_mJ_per_m2": 826, "expansion_along_the_normal_ang": 0.14, "volume_for_each_site_ang3": 11.81}, "perfect_crystal_r2SCAN": {"space_group": "Pm-3m (221)", "unstrained_cell_to_which_the_indices_refer": {"a_ang": 2.864, "b_ang": 2.864, "c_ang": 2.864, "alpha": 90.0, "beta": 90.0, "gamma": 90.0}, "bulk_modulus_at_fixed_shape_and_sites_GPa": 176}, "structures_r2SCAN": {"about": "The atoms are those nearest the guest, in Å from it, with z along the fault's normal.", "cell_ang": [[8.1, 0.0, 0.0], [0.0, 9.921, 0.0], [-2.025, -2.5, 24.695]], "at_a_height_of_-0.64_ang": ["Ru 0.000 0.000 0.000", "Al -0.004 -0.913 2.288", "Al 1.997 0.928 1.216", "Al -2.001 0.926 1.217", "Ni -0.003 2.548 -0.050", "Ni 2.028 -0.796 -1.352", "Ni -2.033 -0.797 -1.352", "Ni -0.002 -2.622 -0.030", "Ni -0.003 0.821 -2.513", "Ni 2.070 -1.557 1.101", "Ni -2.076 -1.559 1.099", "Ni -0.002 1.619 2.390", "Al -0.002 -1.633 -2.381", "Al 1.964 1.685 -1.290", "Al -1.968 1.685 -1.290", "Al 2.019 -3.244 -1.317", "Al -2.025 -3.245 -1.316", "Ni 2.024 -0.001 3.503", "Ni -2.029 -0.002 3.504", "Al 4.048 -0.204 -0.179", "Al -0.002 3.299 -2.467", "Ni -0.002 -3.382 2.391", "Al 2.032 0.006 -3.640", "Al -2.037 0.005 -3.640", "Ni 2.079 3.440 1.132", "Ni -2.083 3.439 1.132"], "at_the_reference": ["Ru 0.000 0.000 0.000", "Ni -2.080 0.860 1.214", "Ni 2.080 -0.860 -1.214", "Ni -2.081 -0.859 -1.215", "Ni -0.002 2.558 0.003", "Ni 0.002 -2.558 -0.003", "Ni 2.081 0.859 1.215", "Ni -0.003 0.850 -2.413", "Ni 0.003 -0.850 2.413", "Al -1.971 -1.603 1.137", "Al 1.971 1.603 -1.137", "Al -1.974 1.603 -1.137", "Al 1.974 -1.603 1.137", "Al -0.001 -1.613 -2.284", "Al 0.001 1.613 2.284", "Al 4.050 0.000 0.000", "Al 0.000 3.316 -2.348", "Al 0.000 -3.316 2.348", "Al -2.032 0.004 3.523", "Al 2.032 -0.004 -3.523", "Al -2.035 -0.004 -3.524", "Al 2.035 0.004 3.524", "Al -2.035 -3.325 -1.174", "Al 2.035 3.325 1.174", "Al -2.035 3.325 1.175", "Al 2.035 -3.325 -1.175"]}, "notes_on_the_results": {"doubts": ["The guest made whole atomic planes slide, by up to 0.28 Å, which a lone guest couldn't do, so its energy there may be too low."]}, "run_times": ["r²SCAN relaxation of the perfect crystal, in the DFT code (2 atoms): 16 s on 8 vCPUs (AMD EPYC).", "a search of a boundary's structures on the learned potential PET-MAD (42 atoms): 54 s on 16 vCPUs (AMD EPYC).", "r²SCAN relaxation of a fault, with single points of it and of the perfect crystal, in the DFT code (42 atoms): 952 s on 16 vCPUs (AMD EPYC).", "a search of a guest's sites and forms on the learned potential PET-MAD (168 atoms): 82 s on 16 vCPUs (AMD EPYC).", "r²SCAN runs of the wide cell without a guest, in the DFT code, 2 runs (168 atoms): 613 to 805 s each on 16 vCPUs (Intel Xeon 6975P-C).", "r²SCAN relaxation and single point of a guest at one site, in the DFT code, 10 runs (168 atoms): 1,010 to 2,531 s each on 32 vCPUs (AMD EPYC, AMD EPYC 9755, Intel Xeon).", "PBEsol search for the perfect crystal's volume, in the DFT code (2 atoms): 5 s on 8 vCPUs (AMD EPYC).", "PBEsol single points on r²SCAN's structures, in the DFT code, 3 runs (168 atoms): 557 to 1,046 s each on 16 vCPUs (Intel Xeon, Intel Xeon 6975P-C).", "RPBE search for the perfect crystal's volume, in the DFT code (2 atoms): 7 s on 8 vCPUs (AMD EPYC).", "RPBE single points on r²SCAN's structures, in the DFT code (168 atoms): 560 s on 16 vCPUs (AMD EPYC).", "RPBE single points on r²SCAN's structures, in the DFT code, 2 runs (168 atoms): 716 to 793 s each on 32 vCPUs (AMD EPYC 9755)."]}